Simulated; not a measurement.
{"solid": "CoBr2", "about": "A crystal that was tested as a rival to conductors in their atomic layer deposition. It may be unstable, or no solid at these temperatures. It was relaxed from a database's structure, with no shaking. No other forms were searched, so this needn't be the lowest or the usual one.", "method": "Plane-wave PAW DFT, with no Hubbard U or spin–orbit coupling. rev-vdW-DF2 made the structures, and the other functionals are single points on those. Each energy had a search for lower electronic states, and is extrapolated to no smearing. optB88-vdW is close kin to rev-vdW-DF2, so their agreement shows little, and RPBE has no dispersion, which leaves layered and molecular crystals strained or unbound. Every functional's thermal terms come from rev-vdW-DF2's harmonic phonons (by phonopy), at a fixed volume, with no electronic, magnetic or configurational entropy. Melting, sublimation and other changes of phase are ignored.", "lab_check": "This sort of solid hasn't been checked against measurements here.", "formation_in_eV_an_atom": {"from": "solid Co and Br₂ as an ideal gas at 1 bar", "static_energy": {"rev-vdW-DF2": -0.492, "r²SCAN+rVV10": -0.865, "optB88-vdW": -0.588, "RPBE": -0.318}, "agreement_on_that": "The methods agree on the sign, and range over 0.55 eV an atom, or 97% of their mean.", "enthalpy_at_298_K": {"rev-vdW-DF2": -0.48, "r²SCAN+rVV10": -0.854, "optB88-vdW": -0.577, "RPBE": -0.306}, "free_energy_at_200_°C": {"rev-vdW-DF2": -0.24, "r²SCAN+rVV10": -0.614, "optB88-vdW": -0.337, "RPBE": -0.067}, "free_energy_at_300_°C": {"rev-vdW-DF2": -0.192, "r²SCAN+rVV10": -0.566, "optB88-vdW": -0.289, "RPBE": -0.018}, "free_energy_at_400_°C": {"rev-vdW-DF2": -0.144, "r²SCAN+rVV10": -0.518, "optB88-vdW": -0.241, "RPBE": 0.03}}, "in_rev-vdW-DF2": {"space_group": "P-3m1 (164)", "volume_in_Å³_an_atom": 24.24, "shortest_distances_in_Å": {"Br–Co": 2.575}, "structure": {"cell": {"a_Å": 7.151, "b_Å": 7.151, "c_Å": 3.705, "alpha": 74.986, "beta": 74.986, "gamma": 53.318}, "fractional_positions": "Co 0.0000 0.0000 0.0000; Br 0.2839 0.9505 0.3828; Br 0.2161 0.5495 0.1172; Co 0.5000 0.5000 0.5000; Br 0.7839 0.4505 0.8828; Br 0.7161 0.0495 0.6172"}, "phonons": {"atoms_in_the_supercell": 30, "highest_in_cm⁻¹_with_no_LO–TO_splitting": 195, "zero_point_energy_in_eV_an_atom": 0.022, "entropy_at_298_K_in_J/K_a_mole_of_formula_units": 125.1}}, "Kohn–Sham_gap_in_eV_on_the_k-mesh,_which_can_miss_the_band_edges_or_a_crossing": {"rev-vdW-DF2": 0.22, "r²SCAN+rVV10": 1.52, "optB88-vdW": 0.29, "RPBE": 0.53}, "moments_in_μB": {"rev-vdW-DF2": {"largest_on_an_atom": 2.46, "net_a_formula_unit": 3.0}, "r²SCAN+rVV10": {"largest_on_an_atom": 2.59, "net_a_formula_unit": 3.0}, "optB88-vdW": {"largest_on_an_atom": 2.46, "net_a_formula_unit": 3.0}, "RPBE": {"largest_on_an_atom": 2.49, "net_a_formula_unit": 3.0}}, "doubts": ["Only collinear magnetic orders that fit this cell were searched. Without a U these functionals describe such a salt's open d shells poorly."], "run_times": ["rev-vdW-DF2 relaxation of a crystal (6 atoms): 16 s on 16 vCPUs (AMD EPYC).", "rev-vdW-DF2 single point, with a search for lower electronic states (6 atoms): 25 s on 16 vCPUs (AMD EPYC).", "r²SCAN+rVV10 single point, with a search for lower electronic states (6 atoms): 148 s on 16 vCPUs (Intel Xeon).", "optB88-vdW single point, with a search for lower electronic states (6 atoms): 21 s on 16 vCPUs (AMD EPYC).", "RPBE single point, with a search for lower electronic states (6 atoms): 19 s on 16 vCPUs (AMD EPYC).", "rev-vdW-DF2 forces for phonopy's finite displacements, in the DFT code (30 atoms): 79 s on 16 vCPUs (AMD EPYC)."]}